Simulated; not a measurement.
{"material": "Cmcm YSi(111) on F-43m CdTe(110)", "family": "metals on semiconductors and insulators", "design": {"substrate": "CdTe", "film": "YSi", "fit": 1}, "method": "One abrupt interface between two stoichiometric slabs in vacuum, at 0 K, with the film strained to the substrate. Indices are on the axes of each space group's standard setting. Each crystal was relaxed beforehand in r²SCAN+rVV10 in VASP. The learned potential PET-MAD ranked its faces and endings, and with D3 chose the arrangement, and but for magnetic metals and some other magnets set the film's thinning and inner displacements and each slab's far face, which DFT holds as they are. r²SCAN+rVV10 in our DFT code (PAW, 480 eV, dipole correction) relaxed up to 6 Å on each side of the interface, and the same atoms of each slab alone, for up to three pairs of endings. The values are those of the pair with the highest work of separation less the cost of its two cuts, which is the potential's less what the bare slabs gain in DFT. Band edges are those of the unstrained bulk crystals in HSE06, plus any spin–orbit shift from r²SCAN in VASP, lined up by the atoms' potentials in each slab's middle, and followed to the interface along any field there.", "check_against_measurements": {"summary": "The barriers were compared with published measurements on 249 pairs, whatever face was measured and with a pair's two barriers related by its measured gap, and were 0.45 eV off for electrons and 0.53 for holes (root mean square), with the largest misses on wide gaps. Their differences between two substrates under one metal beat predicting none, though for electrons only narrowly without the gaps of over 5 eV, but those between two metals on one substrate didn't: they were 0.44 eV off against 0.38, though 70% of those measured at 0.2 eV or more had the right sign. The works were compared with those of 62 pairs, mostly from liquid drops on ceramics or glass and then raised by 28% (the median by which the solid metals' calculated surface energies exceed their liquids' measured surface tensions), and were 0.76 J/m² too high on average, most of all on nitrides, SiC and diamond, and their differences were worse than predicting none (1.04 against 0.54 J/m²). The dipole is unchecked. Where two metals' barriers were calculated to differ by 0.65 eV or more, the measured difference was typically a third of that, so a ranking of metals is the calculation's, and may not hold in real contacts. The 25 electron barriers that were calculated at 0.6 eV or less, with 1.5 eV or more for holes, were 0.5 eV too low on average. About a fifth of the library was added after this comparison: most of its magnets, ordered alloys and semimetals, every crystal of over 24 atoms, and those with Pr, Nd or a noble gas. Eleven electron barriers with those metals, seven of them Cr's, were then 0.77 eV off, or 0.43 without Cr on BN, which was 2.2 eV too low. Three more were stopped unfinished.", "properties": {"electron barrier": {"bar": "missed, with an error in a change of substrate of 0.63 eV, against a bar of 0.40 and 1.31 for predicting no change", "least_change_taken_as_resolved": "0.65 eV"}, "hole barrier": {"bar": "missed, with an error in a change of substrate of 0.80 eV, against a bar of 0.40 and 1.71 for predicting no change", "least_change_taken_as_resolved": "0.8 eV"}}, "failed": {"a barrier's change between two metals on one substrate": "an error of 0.44 eV, against a bar of 0.40 and 0.38 for predicting no change", "work of separation": "an error in a change of 1.04 J/m², against a bar of 0.45 and 0.54 for predicting no change"}}, "known_limit": "Against measurements of liquid metals on crystals with a gap, this method's works of separation did worse than predicting no change. They are those of ideal, clean faces, and can be many times the measured ones, above all on diamond, SiC and nitrides. Our DFT code often warns that a k-mesh, which is shifted off Γ, lacks the crystal's symmetry. For 107 bulk crystals with that warning, the HSE06 gaps were within 0.1 eV of VASP's. Its effect on the slabs is untested.", "warnings": ["Nothing tests how far the two crystals would react in time, or whether this interface could be grown. Other faces, endings or oxygen contents can give very different values."], "substrate": {"formula": "CdTe", "space_group": "F-43m", "lattice_lengths_A": [6.527, 6.527, 6.527], "face": "(110)", "cells_in_the_ending": 1, "outer_planes_before_relaxing": "CdTe, CdTe at 2.3 Å", "on_the_relaxed_bare_face": "each element's outermost atom lies at a depth of 0.0 Å for Te and 0.8 Å for Cd", "hse06_gap_eV": 1.29, "r2scan_rvv10_gap_without_spin_orbit_coupling_eV": 1.17, "spin_orbit_coupling_included": true, "bare_ionisation_energy_eV": 5.45, "bare_electron_affinity_eV": 4.15}, "film": {"formula": "YSi", "space_group": "Cmcm", "lattice_lengths_A": [4.276, 10.526, 3.837], "face": "(111)", "cells_in_the_ending": 1, "outer_planes_before_relaxing": "YSi, YSi at 0.9 Å, YSi at 2.8 Å", "on_the_relaxed_bare_face": "each element's outermost atom lies at a depth of 0.0 Å for Si and 0.2 Å for Y", "note": "The lattice lengths are the unstrained crystal's, and the bare levels the strained film's.", "bare_work_function_eV": 3.65}, "fit": "2 cells of YSi(111) on 2 of CdTe(110), with [11-2] along [001], in 60.2 Å² and 80 atoms; the film is strained by +1.0% and −4.8% in the plane and +0.7% along its normal", "values": {"electron_barrier_eV": 0.24, "hole_barrier_eV": 1.05, "work_of_separation_J_per_m2": 0.88, "shortest_distance_across_A": 2.59, "interface_dipole_eV": -0.74}, "standard_errors": {}, "definitions": {"electron_barrier_eV": "The substrate's conduction edge less the Fermi level.", "hole_barrier_eV": "The Fermi level less the substrate's valence edge.", "work_of_separation_J_per_m2": "The energy to part the interface into two relaxed slabs, with the film still strained.", "shortest_distance_across_A": "The shortest distance between an atom of the substrate and one of the film.", "interface_dipole_eV": "How far joining raises the film's levels against the substrate's, from where a common vacuum level puts them."}, "search": ["the learned potential PET-MAD, with D3's dispersion, relaxed 32 placings, and has a work of separation of 0.98 J/m² for this one", "CdTe ends, before relaxing and in one cell of its face, in CdTe, CdTe at 2.3 Å", "YSi ends, before relaxing and in one cell of its face, in YSi, YSi at 0.9 Å, YSi at 2.8 Å"], "other_endings": [], "bonding": "shortest distance across 2.59 Å (Si–Cd, the film's atom first); contacts within 1.17 times their covalent radii and 0.7 Å of both atoms' shortest: Si–Cd 3.3 per nm² at 2.59–2.85 Å, Y–Te 5.0 per nm² at 3.03–3.25 Å, Y–Cd 3.3 per nm² at 3.19–3.42 Å", "structure": {"cell_A": [[0.0, 6.527, 0.0], [-9.23, 0.0, 0.0], [0.0, 0.0, 50.4]], "symbols": "Cd Te Cd Te Cd Te Cd Te Cd Te Cd Te Cd Te Cd Te Cd Te Cd Te Cd Te Cd Te Cd Te Cd Te Cd Te Cd Te Cd Te Cd Te Cd Te Cd Te Si Y Y Si Si Y Y Si Si Y Y Si Si Y Y Si Si Y Y Si Si Y Y Si Si Y Y Si Si Y Y Si Si Y Y Si Si Y Y Si", "substrate_atoms": 40, "positions_from_the_learned_potential_A": [[-2.31, 3.73, 8.33], [-4.62, 5.04, 7.53], [-4.62, 6.46, 9.95], [-2.31, 1.58, 10.08], [-2.31, 3.26, 12.34], [-4.62, 4.9, 12.34], [-4.62, 6.53, 14.65], [-2.31, 1.63, 14.65], [-2.31, 3.26, 16.95], [-4.62, 4.9, 16.95], [-4.62, 0.0, 19.26], [-2.31, 1.63, 19.26], [-2.31, 3.26, 21.57], [-4.62, 4.9, 21.57], [-4.62, 0.0, 23.88], [-2.31, 1.63, 23.88], [-2.39, 3.42, 26.02], [-4.65, 5.06, 26.37], [-4.56, 0.43, 28.62], [-2.05, 1.64, 28.23], [-6.93, 3.73, 8.33], [-0.0, 5.04, 7.53], [-0.0, 6.46, 9.95], [-6.93, 1.58, 10.08], [-6.92, 3.26, 12.34], [0.0, 4.9, 12.34], [-9.23, 6.53, 14.65], [-6.92, 1.63, 14.65], [-6.92, 3.26, 16.95], [-9.23, 4.9, 16.95], [0.0, 0.0, 19.26], [-6.92, 1.63, 19.26], [-6.92, 3.26, 21.57], [0.0, 4.9, 21.57], [0.0, 0.0, 23.88], [-6.92, 1.63, 23.88], [-6.82, 3.27, 26.14], [-9.18, 4.81, 26.07], [-0.02, 6.15, 28.48], [-7.21, 1.71, 28.55], [-7.46, 5.56, 42.87], [-0.97, 4.41, 42.64], [-4.76, 4.41, 42.01], [-7.49, 3.36, 41.94], [-9.19, 3.53, 40.08], [-7.28, 5.68, 39.9], [-6.38, 2.45, 39.28], [-4.47, 4.59, 39.09], [-6.17, 4.81, 37.33], [-8.88, 3.69, 37.15], [-7.98, 0.45, 36.52], [-6.07, 2.6, 36.34], [-7.78, 2.81, 34.54], [-5.86, 4.95, 34.36], [-0.35, 4.97, 33.78], [-7.67, 0.6, 33.6], [-4.74, 4.06, 31.67], [-7.45, 2.94, 31.54], [-6.66, 6.28, 30.96], [-0.12, 5.13, 30.86], [-2.85, 2.29, 42.87], [-5.59, 1.15, 42.64], [-0.14, 1.15, 42.01], [-2.88, 0.09, 41.94], [-4.57, 0.27, 40.08], [-2.67, 2.42, 39.9], [-1.76, 5.71, 39.28], [-9.08, 1.33, 39.09], [-1.56, 1.55, 37.33], [-4.27, 0.43, 37.15], [-3.36, 3.72, 36.52], [-1.46, 5.86, 36.34], [-3.16, 6.07, 34.56], [-1.26, 1.7, 34.4], [-4.97, 1.7, 33.83], [-3.08, 3.88, 33.55], [-0.14, 0.78, 31.86], [-2.86, 6.23, 31.59], [-2.01, 2.97, 30.94], [-4.66, 1.77, 31.07]], "relaxed_positions_A": [[-2.31, 3.73, 8.33], [-4.62, 5.04, 7.53], [-4.62, 6.46, 9.95], [-2.31, 1.58, 10.08], [-2.31, 3.26, 12.34], [-4.62, 4.9, 12.34], [-4.62, 6.53, 14.65], [-2.31, 1.63, 14.65], [-2.31, 3.26, 16.95], [-4.62, 4.9, 16.95], [-4.62, 0.0, 19.26], [-2.31, 1.63, 19.26], [-2.31, 3.26, 21.57], [-4.62, 4.9, 21.57], [-4.62, 0.0, 23.88], [-2.31, 1.63, 23.88], [-2.38, 3.42, 26.05], [-4.65, 5.03, 26.33], [-4.54, 0.29, 28.67], [-2.1, 1.63, 28.22], [-6.93, 3.73, 8.33], [-0.0, 5.04, 7.53], [-0.0, 6.46, 9.95], [-6.93, 1.58, 10.08], [-6.92, 3.26, 12.34], [0.0, 4.9, 12.34], [-9.23, 6.53, 14.65], [-6.92, 1.63, 14.65], [-6.92, 3.26, 16.95], [-9.23, 4.9, 16.95], [0.0, 0.0, 19.26], [-6.92, 1.63, 19.26], [-6.92, 3.26, 21.57], [0.0, 4.9, 21.57], [0.0, 0.0, 23.88], [-6.92, 1.63, 23.88], [-6.82, 3.25, 26.16], [-9.17, 4.82, 26.07], [-0.01, 6.2, 28.49], [-7.18, 1.74, 28.57], [-7.44, 5.57, 42.91], [-0.95, 4.43, 42.68], [-4.73, 4.43, 42.04], [-7.47, 3.37, 41.98], [-9.16, 3.55, 40.12], [-7.26, 5.7, 39.94], [-6.36, 2.46, 39.32], [-4.44, 4.6, 39.13], [-6.15, 4.83, 37.37], [-8.86, 3.71, 37.19], [-7.95, 0.47, 36.56], [-6.05, 2.61, 36.38], [-7.77, 2.83, 34.57], [-5.85, 4.95, 34.39], [-0.35, 4.98, 33.77], [-7.66, 0.59, 33.63], [-4.76, 4.07, 31.71], [-7.47, 2.93, 31.58], [-6.67, 6.27, 30.99], [-0.15, 5.13, 30.84], [-2.82, 2.31, 42.91], [-5.57, 1.16, 42.68], [-0.12, 1.16, 42.04], [-2.86, 0.11, 41.98], [-4.55, 0.28, 40.12], [-2.64, 2.44, 39.94], [-1.74, 5.73, 39.32], [-9.06, 1.34, 39.13], [-1.53, 1.57, 37.37], [-4.25, 0.44, 37.19], [-3.34, 3.73, 36.56], [-1.44, 5.88, 36.38], [-3.15, 6.07, 34.59], [-1.24, 1.7, 34.43], [-4.96, 1.71, 33.85], [-3.06, 3.87, 33.58], [-0.14, 0.79, 31.88], [-2.88, 6.23, 31.59], [-2.02, 2.96, 30.94], [-4.7, 1.79, 31.09]], "largest_force_eV_per_A": 0.038}, "run_times": ["structure search with the learned potential PET-MAD and D3 (80 atoms): 94 s on 16 vCPUs (AMD EPYC).", "r²SCAN+rVV10 potentials and edges of a bulk crystal in our DFT code (2 atoms): 4 s on 16 vCPUs (AMD EPYC).", "HSE06 band edges of a bulk crystal in our DFT code (2 atoms): 9 s on 16 vCPUs (AMD EPYC).", "r²SCAN+rVV10 relaxation of a slab in our DFT code, 3 runs (40 to 80 atoms): 34 to 278 s each on 16 vCPUs (Intel Xeon).", "r²SCAN+rVV10 single point of a slab in our DFT code, 3 runs (40 to 80 atoms): 39 to 322 s each on 16 vCPUs (Intel Xeon)."]}